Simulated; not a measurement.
{"property": "how strain changes a point defect's energies", "host": "rhombohedral LaAlO3", "formula": "LaAlO3", "defect": "Mg on a site of Al paired with a vacancy of Al", "symbol": "Mg_Al–v_Al", "method": "Plane-wave PAW DFT, in a supercell of 160 sites with one k-point away from Γ, Gaussian smearing of 0.01 eV and no symmetry, at 0 K and without vibrations, dispersion or spin–orbit coupling. Each charge starts from its own lowest site, structure and spin, which a search of many sites, rebonded shapes and random moves had found in r²SCAN and HSE06, without strain and with an older build. HSE06 relaxed the atoms to 0.005 eV/Å without strain, and to 0.01 at each strain of the series. DD-r²SCAN and r²SCAN each moved the atoms again, without strain. Each method has its own lattice and elastic constants, and its cutoff's middle is 510 eV in HSE06, 570 eV in DD-r²SCAN and 570 eV in r²SCAN. DD-r²SCAN is a dielectric-dependent global hybrid on r²SCAN, whose 22.6% of exact exchange is the inverse of r²SCAN's optical permittivity. Each relaxed cell was searched for lower electronic states. A strained one starts from the unstrained structure and magnetic order, so another form may come lower under strain. Dipoles come from the stress less the perfect supercell's, averaged over the defect's own symmetry. Charged formation energies have Kumagai and Oba's correction, with r²SCAN's static permittivity and its slope in the strain. Their dipoles take the band edge's own slope, in place of the program's estimated offset.", "known_error": "Against measurements, and as a share of their mean size, HSE06 missed the volumes of 12 dopants in Si, Ge, GaAs and diamond by 20% on average, the pressure shifts of 16 levels in Si, Ge, GaAs and InP by 19%, and the traceless dipoles of 6 defects in Si and diamond by 26%, with every clear sign right. Most of those levels' shifts are largely the band's own. No other host was checked, and so no oxide or nitride.", "definitions": "Strain and stress are positive in tension. The conventional cell's a lies along x and its b in the plane of x and y, and tensors are listed as xx, yy, zz, yz, xz and xy. The elastic dipole is minus the formation energy's slope in the strain, with the atoms' chemical potentials fixed. The relaxation volume is that energy's slope in the pressure, where 1 Å³ is 6.24 meV/GPa. It's the crystal's change of volume at a fixed number of sites. An atom's listed neighbours are only its nearest, and may leave out bonds that are over about a tenth longer. So these volumes and the series leave out the new site that a vacancy's atom may take elsewhere, which its formation volume and enthalpy would include. A charged defect's values depend on where its electrons go, and have the Fermi level tied to the valence band's top unless they name the conduction band. Where a strain splits either edge, dipoles and slopes take its mean, while the series takes the highest valence state and the lowest conduction one. Under biaxial strain the crystal is a film on the named plane with a free face, and under uniaxial stress a bar along the named direction with free sides, both by linear elasticity. Slopes are for the printed orientation under each equivalent plane or direction. The series takes at each sign the one that lowers the energy most, as if the defect could turn. Each charge is oriented and turned by itself, so the difference of two charges' printed slopes needn't be a level's. The values hold only for the printed form and its copies under the host's symmetry. Any form on an unlike site or along an unlike bond wasn't strained, though it can lie close in energy and have slopes of the other sign.", "notes": ["This host's stress is far from linear in a strain of 1%, so its elastic constants, and the volumes and slopes that rest on them, are rough.", "At the charge -4: In the search this pair lay above its separated parts at every Fermi level, so it isn't bound, and would last only while they can't move.", "By the search it can also take the charge 0 and +2, at which it wasn't strained.", "The series has no value for the charge -2 at a biaxial strain of -2% and a biaxial strain of -1%, since the whole supercell distorted, so the strained host may not be stable around it.", "The series has no value for the charge -4 at a biaxial strain of -2% and a biaxial strain of -1%, since the whole supercell distorted, so the strained host may not be stable around it."], "host_crystal": {"space_group": "R-3c", "a_b_c_Å": {"HSE06": [5.359, 5.359, 13.07], "DD-r²SCAN": [5.341, 5.341, 13.046], "r²SCAN": [5.369, 5.369, 13.111]}, "volume_per_atom_Å3": {"HSE06": 10.83, "DD-r²SCAN": 10.74, "r²SCAN": 10.91}, "bulk_modulus_GPa": {"HSE06": 200, "DD-r²SCAN": 211, "r²SCAN": 200}, "elastic_constants_in_HSE06_GPa": {"C11": 333, "C12": 166, "C13": 95, "C14": 47, "C24": -47, "C33": 425, "C44": 115, "C56": 47, "C66": 83}, "band_gap_eV": {"HSE06": 5.46, "DD-r²SCAN": 6.22, "r²SCAN": 4.39}, "gap_under_pressure_meV_per_GPa": {"HSE06": -9.1, "DD-r²SCAN": -8.3, "r²SCAN": -5.9}, "dipole_to_add_per_unit_charge_for_the_conduction_band_in_HSE06_eV": [-3.9, -3.9, 2.6, 0.0, 0.0, 0.0]}, "states": [{"charge": -2, "net_spin_μB": 0, "structure_in_HSE06": {"point_group_within_0.1_Å": "1", "in_words": "One Mg has 5 O at 1.94 to 1.99 Å, and lies on a site of Al, which in the perfect crystal has 6 neighbours at a mean 1.90 Å. A site of Al, which in the perfect crystal has 6 neighbours at a mean 1.90 Å, is empty, with 1 O at 1.61 Å, 1 O at 1.78 Å and 4 O at 2.02 to 2.11 Å from its middle. The host's other largest moves are O by 0.93 Å and O by 0.35 Å.", "nearest_atoms_Å": ["Mg 1.36 0.79 -1.08", "O -0.50 0.52 0.75", "O -1.35 0.80 1.89", "O 2.83 1.35 -2.23", "O 1.55 2.38 0.04", "O 2.50 -0.27 0.14", "O -0.06 1.71 -2.12", "O 0.96 -0.89 -2.08", "O -2.71 -1.72 2.27", "O -1.13 -2.42 -0.11", "O -2.97 -0.15 -0.12", "O 0.23 -1.48 2.29"]}, "Bader_charges_and_volumes_in_HSE06": "Mg +1.74 e and 4.4 Å³; the perfect host's Al +2.59 e and 3.1 Å³; the perfect host's La +2.19 e and 16.3 Å³; the perfect host's O -1.59 e and 11.6 Å³", "elastic_dipole_eV": {"HSE06": [18.2, 20.9, 11.1, -2.7, 9.6, 2.3], "DD-r²SCAN": [18.6, 20.7, 10.6, -3.2, 10.3, 1.4], "r²SCAN": [17.3, 20.1, 9.9, -2.9, 9.7, 2.0]}, "relaxation_volume_Å3": {"HSE06": 13.5, "DD-r²SCAN": 12.7, "r²SCAN": 12.7}, "relaxation_volume_with_the_Fermi_level_at_the_conduction_band_Å3": {"HSE06": 16.4, "DD-r²SCAN": 15.4, "r²SCAN": 14.6}, "slopes_of_the_formation_energy": {"meV_per_%_of_biaxial_strain": {"(0 0 1)": {"HSE06": -341, "DD-r²SCAN": -346, "r²SCAN": -330}}, "meV_per_%_of_strain_under_uniaxial_stress": {"[1 0 0]": {"HSE06": -71, "DD-r²SCAN": -84, "r²SCAN": -71}, "[1 1 0]": {"HSE06": -56, "DD-r²SCAN": -43, "r²SCAN": -48}, "[0 1 0]": {"HSE06": -98, "DD-r²SCAN": -116, "r²SCAN": -103}}}}, {"charge": -4, "net_spin_μB": 0, "structure_in_HSE06": {"point_group_within_0.1_Å": "1", "in_words": "One Mg has 6 O at 1.93 to 2.01 Å, and lies on a site of Al, which in the perfect crystal has 6 neighbours at a mean 1.90 Å. A site of Al, which in the perfect crystal has 6 neighbours at a mean 1.90 Å, is empty, with 6 O at 1.94 to 2.06 Å from its middle.", "nearest_atoms_Å": ["Mg 0.00 -1.57 -1.10", "O -0.24 -0.01 0.01", "O 0.26 -3.16 -2.22", "O -1.31 -2.58 0.03", "O 1.32 -0.51 -2.20", "O 1.52 -2.15 0.08", "O -1.51 -0.93 -2.26", "O 0.20 3.24 2.26", "O 1.55 2.24 -0.08", "O 1.38 0.57 2.25", "O -1.38 2.59 -0.04", "O -1.54 0.90 2.31"]}, "Bader_charges_and_volumes_in_HSE06": "Mg +1.73 e and 4.0 Å³", "elastic_dipole_eV": {"HSE06": [23.7, 20.8, 24.1, -1.1, 0.1, 0.0], "DD-r²SCAN": [23.6, 20.8, 24.3, -1.1, 0.0, 0.0], "r²SCAN": [22.7, 19.7, 23.1, -1.1, 0.1, 0.0]}, "relaxation_volume_Å3": {"HSE06": 18.3, "DD-r²SCAN": 17.3, "r²SCAN": 17.4}, "relaxation_volume_with_the_Fermi_level_at_the_conduction_band_Å3": {"HSE06": 24.1, "DD-r²SCAN": 22.7, "r²SCAN": 21.2}, "slopes_of_the_formation_energy": {"meV_per_%_of_biaxial_strain": {"(0 0 1)": {"HSE06": -337, "DD-r²SCAN": -337, "r²SCAN": -321}}, "meV_per_%_of_strain_under_uniaxial_stress": {"[1 0 0]": {"HSE06": -104, "DD-r²SCAN": -107, "r²SCAN": -103}, "[1 1 0]": {"HSE06": -59, "DD-r²SCAN": -65, "r²SCAN": -56}, "[0 1 0]": {"HSE06": -60, "DD-r²SCAN": -65, "r²SCAN": -58}}}}], "levels": [{"transition": "(-2/-4)", "above_the_valence_band_eV": {"HSE06": 1.53, "DD-r²SCAN": 1.89, "r²SCAN": 0.66}, "growth_of_its_distance_from_the_valence_band_meV_per_GPa": {"HSE06": 15, "DD-r²SCAN": 14, "r²SCAN": 15}, "growth_of_its_distance_from_the_conduction_band_meV_per_GPa": {"HSE06": -24, "DD-r²SCAN": -23, "r²SCAN": -21}}], "agreement_of_the_methods": "Each of the defect's volumes and slopes has 3 methods. Of the 14 that aren't close to zero, they agree on every sign, and their range is a median 11% of the largest size. They agree on the order of the charges' volumes. With r²SCAN in a supercell of 330 sites with its own shape and k-point, the relaxation volume of the charge -2 is 12.8 Å³ against 12.7, which differs by 0% of the host's volume per atom. Its dipole's components change by up to 0.9 eV and its principal values by 0.6, of at most 24.0. With r²SCAN in a supercell of 330 sites with its own shape and k-point, the relaxation volume of the charge -4 is 17.3 Å³ against 17.4, which differs by 1% of the host's volume per atom. Its dipole's components change by up to 0.3 eV and its principal values by 0.3, of at most 23.4.", "series_in_HSE06": {"hydrostatic_pressure": {"volume_change_%": [-1.5, 0.0, 1.5], "pressure_GPa": [3.1, 0.0, -2.89], "band_gap_eV": [5.426, 5.456, 5.486], "charge_-2": {"change_in_formation_energy_meV": [241, 0, -259], "mean_distance_from_Mg_to_its_5_nearest_O_Å": [1.959, 1.971, 1.984], "mean_distance_from_an_empty_site_of_Al_to_its_neighbours_Å": [1.922, 1.944, 1.967]}, "charge_-4": {"change_in_formation_energy_meV": [330, 0, -343], "mean_distance_from_Mg_to_its_6_nearest_O_Å": [1.973, 1.987, 2.001], "mean_distance_from_an_empty_site_of_Al_to_its_neighbours_Å": [2.017, 2.039, 2.061]}, "(-2/-4)_above_the_valence_band_eV": [1.574, 1.529, 1.487]}, "biaxial_strain_on_(0 0 1)": {"strain_%": [-2.0, -1.0, 0.0, 1.0, 2.0], "stress_GPa": [-9.81, -4.72, 0.0, 4.4, 8.5], "volume_change_per_unit_strain": 1.55, "band_gap_eV": [5.244, 5.36, 5.456, 5.516, 5.526], "rise_of_the_valence_top_beyond_its_mean_slope_meV": [13, 3, 0, 23, 87], "charge_-2": {"change_in_formation_energy_meV": [null, null, 0, -415, -964], "mean_distance_from_Mg_to_its_5_nearest_O_Å": [null, null, 1.971, 1.987, 2.002], "mean_distance_from_an_empty_site_of_Al_to_its_neighbours_Å": [null, null, 1.944, 1.971, 2.0]}, "charge_-4": {"change_in_formation_energy_meV": [null, null, 0, -455, -1124], "mean_distance_from_Mg_to_its_6_nearest_O_Å": [null, null, 1.987, 2.003, 2.02], "mean_distance_from_an_empty_site_of_Al_to_its_neighbours_Å": [null, null, 2.039, 2.066, 2.095]}, "(-2/-4)_above_the_valence_band_eV": [null, null, 1.529, 1.51, 1.45]}, "uniaxial_stress_along_[1 0 0]_unless_another_is_named": {"strain_%": [-1.0, 0.0, 1.0], "stress_GPa": [-2.82, 0.0, 3.0], "volume_change_per_unit_strain": 0.34, "band_gap_eV": [4.99, 5.456, 5.163], "rise_of_the_valence_top_beyond_its_mean_slope_meV": [78, 0, 32], "charge_-2": {"direction": ["[1 1 0]", null, "[0 1 0]"], "change_in_formation_energy_meV": [-92, 0, -160], "mean_distance_from_Mg_to_its_5_nearest_O_Å": [1.967, 1.971, 1.976], "mean_distance_from_an_empty_site_of_Al_to_its_neighbours_Å": [1.937, 1.944, 1.953]}, "charge_-4": {"direction": ["[1 1 0]", null, "[1 0 0]"], "change_in_formation_energy_meV": [-256, 0, -238], "mean_distance_from_Mg_to_its_6_nearest_O_Å": [1.984, 1.987, 1.992], "mean_distance_from_an_empty_site_of_Al_to_its_neighbours_Å": [2.035, 2.039, 2.046]}, "(-2/-4)_above_the_valence_band_eV": [1.447, 1.529, 1.49]}}, "run_times": ["HSE06 relaxation and search for lower states of the perfect supercell, in the DFT code (160 atoms): 37 s on one H200.", "HSE06 relaxation and search for lower states, in the DFT code, 2 runs (159 atoms): 34 to 36 s each on one H100.", "HSE06 relaxations and searches for lower states under strain of the perfect supercell, in the DFT code, 5 runs (160 atoms): 50 to 96 s each on one H200.", "HSE06 relaxations and searches for lower states under strain, in the DFT code, 2 runs (159 atoms): 235 to 244 s each on one H100.", "DD-r²SCAN relaxation and search for lower states of the perfect supercell, in the DFT code (160 atoms): 49 s on one H200.", "DD-r²SCAN relaxation and search for lower states, in the DFT code, 2 runs (159 atoms): 40 to 45 s each on one H100.", "r²SCAN relaxation and search for lower states of the perfect supercell, in the DFT code (160 atoms): 339 s on 8 vCPUs (AMD EPYC).", "r²SCAN relaxation and search for lower states, in the DFT code, 2 runs (159 atoms): 268 to 274 s each on 8 vCPUs (AMD EPYC 9755).", "r²SCAN relaxation and search for lower states of the perfect supercell, in the DFT code (330 atoms): 1,852 s on 16 vCPUs (Intel Xeon).", "r²SCAN relaxation and search for lower states, in the DFT code, 2 runs (329 atoms): 764 to 1,072 s each on 16 vCPUs (AMD EPYC 9755, Intel Xeon 6975P-C)."]}